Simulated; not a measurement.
{"formula": "Ba3MgPt2O9", "space_group": "P6_3/mmc", "property": "magnetic ground state among collinear orders", "method": {"name": "r²SCAN", "program": "dft", "known_error": "On oxides and halides that come out as metals without a U in our tests, it told rightly whether a magnet has a net moment or is an antiferromagnet in 25 of 44, and gave moments to 32 of 38 that have no magnetic order. Its competing phases and elements may have used one too. Put on one zero, their energies agreed within 0.13 meV per atom in nine of ten, but about one magnetic run in fifty ended in another state."}, "notes": ["The moments are spins alone, and a site's is that within a sphere whose radius is about 0.4 of its atom's shortest bond.", "A label such as O1 counts that element's sites, in the structure's order.", "The values with spin–orbit coupling rest on a further run, with no atom moved and the spins started along c. All the others leave it out.", "Without a U, r²SCAN can turn an insulating oxide or halide with moments into a metal.", "r²SCAN can give a metal moments that are too large, or that the real one lacks, and can choose the wrong order."], "caution": "Some of these results are doubtful; see the notes after them.", "structure": {"cell": {"a": 5.774, "c": 14.391}, "sites": [["Ba", "2b", 0, 0, 0.25], ["Ba", "4f", "1/3", "2/3", 0.085], ["Mg", "2a", 0, 0, 0], ["Pt", "4f", "1/3", "2/3", 0.6549], ["O", "6h", 0.516, 0.032, 0.25], ["O", "12k", 0.1699, 0.3398, 0.5809]], "relaxed_in": "r²SCAN", "starting_structure": "a guess, made by putting other elements into another crystal's structure, and relaxing or resizing it with learned potentials"}, "values": {"magnetic_order": "ferromagnetic", "kind_of_order_is_decided_in_this_method": true, "net_moment_μB_per_formula_unit": 2.0, "magnetisation_T": 0.11, "site_moments_μB": {"Pt": 0.29, "O1": 0.06, "O2": 0.17}, "spin_polarisation_at_fermi_level_percent": -89, "whole_band_gap_of_the_insulating_spin_eV": 2.36, "with_spin_orbit": {"sizes_of_spin_moments_μB": {"Pt": 0.0, "O": 0.0}, "net_spin_moment_μB_per_formula_unit": 0.0}, "without_it_on_the_same_k_points": {"sizes_of_spin_moments_μB": {"Pt": 0.29, "O": {"from": 0.06, "to": 0.17}}, "net_spin_moment_μB_per_formula_unit": 2.0}, "list_of_orders": [{"order": "parallel spins", "energy_meV_per_magnetic_atom": 0}, {"order": "spins opposed in all of the Pt–Pt pairs at 2.74 Å and none at 5.57 Å", "energy_meV_per_magnetic_atom": 13.2}, {"order": "spins opposed in none of the Pt–Pt pairs at 2.74 Å and 1/3 at 5.57 Å", "energy_meV_per_magnetic_atom": 16.5}, {"order": "spins opposed in none of the Pt–Pt pairs at 2.74 Å and 1/4 at 5.57 Å (0.2 μB on only 3/4 of the Pt)", "energy_meV_per_magnetic_atom": 18.5}]}, "ground_state": {"method": "r²SCAN", "program": "dft", "energy_above_hull_meV_per_atom": 0}, "notes_on_the_results": {"notes": ["By their coarse meshes of k-points, the list's energies can be several meV off.", "The polarisation is averaged over about 0.1 eV, and is negative since it favours the minority spin.", "This is the lowest state found from 15 collinear starts. The list's distances and energies, per Pt, are from rougher runs with fewer k-points, on the structure relaxed from parallel spins. With the two compared states relaxed and with the full k-points, the best other state lies 13.2 meV per Pt higher. The list leaves out further states, from +27 up.", "The Pt ions lie on a symmetry axis and, by a rough count from the net moment, may have their d level partly filled. Uniform strains that split it led to no clearly lower state, but no run started from a Jahn–Teller distortion that alternates from ion to ion. So r²SCAN could have missed a gap that needs such a distortion, or an order of the orbitals or charges.", "The ground state's Fermi level lies about 0.4 eV below a gap of about 1.9 eV, with 4 holes between them for every 30 atoms. It is a half-metal, with its gap in the majority spin. The polarisation's average reaches an edge of that gap, so the polarisation isn't a half-metal's 100% in the other spin, and the crystal may only be near one.", "Its states at the Fermi level have no value with spin–orbit coupling, since the ground state and the further runs with it and without it don't all have the same net moment, which may or may not be the coupling's doing.", "The moments vanish in a run with spin–orbit coupling, so the magnetic order that is given may exist only without it."]}}